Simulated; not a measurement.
{"series": "Thermal ALD on Mo₃Si(110) with SiH4 and then H2", "what_changes": "the metal's precursor", "about": "These values are gathered from the members' own records, and the series may have further members that aren't given here. A pair of members is compared in the methods that have both. The methods disagree on it if two put it in opposite orders, each by more than any stated margin, and it's otherwise too close to tell if one is within that margin. Signs are counted likewise. A percentage is null where the mean size is within the margin. Agreement between methods doesn't show that they're right.", "quantities": [{"quantity": "the lowest temperature at which the precursor by itself goes on depositing its metal, or a carbide, nitride, oxide or phosphide of it, in K", "methods_and_checks": ["Our own mean-field simulations of thermal ALD on one face of the film, every 25 °C from 50 to 650 °C, with rate constants from plane-wave DFT: rev-vdW-DF2's structures and vibrations, and each functional's single points. Doses are 10 Pa of the precursor for 2 s and 100 Pa of each co-reactant for 10 s. optB88-vdW is close kin to rev-vdW-DF2, and RPBE has no dispersion, which can give a molecule a false barrier to landing. The model has only the film's own surface and buries free carbon only where a quantity says so, so it can miss the decomposition that ends a real window. It assumes that by-products never return, so that an uphill cycle can run, that a dose of Si or B limits itself, and that just one layer of a compound film can react in a cycle, and mixes freely. It also assumes that H and a co-reactant's own species don't crowd the precursor's, though in DFT's layers they do. Many windows rest on that, so a note gives rev-vdW-DF2's value with shared crowding where it differs. Each cycle has its own list of steps, whose choice can change a carbon-bearing precursor's growth hundreds of times, and decide whether there is any. A full layer can jam, since a step's products need their whole size in it, which can give a false lack of growth. Growth can be very sensitive to those sizes: making one residue 7% smaller cut one cycle's a hundredfold, and giving fragments that differ only in H their own sizes, in place of one, moved some onsets by over 200 K, in several functionals alike. Growth counts as the film's where it's near its composition, the precursor doesn't go on depositing with its residues, and no one foreign solid stays favoured, with over one atom a nm² of its foreign elements on the face, through all the doses (in unlimited growth, the precursor's) of the last cycle, or of most of the last ones where they swing. One usually is after some dose, so a real film may be impure. Growth doesn't count as self-limited where a longer dose of the precursor, or of a co-reactant with Al or Zn, was found to raise the deposit steeply, to several layers. All four functionals put every checked deposition from a halide, a carbonyl or RuO4 too far uphill, by about half of its enthalpy's mean size, so a lack of growth, or etching, may be false even where they agree. This model missed our pass mark against published processes (70% of each outcome right, and temperatures within 50 K, better than guessing their median and 75% in order). So did an earlier version, whose cases guided its changes. It ran at its own doses, on flat faces, and is fitted to no case, but wasn't built blind to any. Growth counted, self-limited or not, at any temperature that the paper tried, unless one foreign solid stayed favoured. The figures are rev-vdW-DF2's. Its new cases are too few for a pass. Of 6 processes that grew the metal, it grew it in 3, but all of those are just old cases with one more dose. In 6 that grew an oxide or a nitride, it grew no metal, but nothing else either. For 7 precursors, its temperatures of decomposition were a mean 219 K from the published ones (42% of the absolute temperature; +162 K with its sign), or 120 K (23%; +40 K) if their carbon can become graphite, against 85 K for guessing their median. Many of the published ones are only upper bounds, and one is disputed. On the old cases, which are no test of the changes, it grew the metal in 19 of the 24 that did (RPBE in 4, and rev-vdW-DF2 in 2 if every adsorbate crowds every other), and wrongly in 3 of the 11 that didn't. It was off by 78 K (16%; +58 K) in 18 lowest reported temperatures of growth, against 47 K for guessing, and by 267 K (50%; +255 K) in 8 of decomposition, or 126 K (24%; +37 K) with graphite, against 86 K. Temperatures outside 50 to 650 °C count as those ends, and without graphite 9 of the 15 precursors didn't decompose below 650 °C. Most of the processes that grew the metal burn the ligands of Ru, Rh or Ir, and none confirms the model's growth from a chloride, or of a silicide or an aluminide. The model also missed our pass mark on published processes for Co, Cu, Ni, Pt, W and four nitrides, with no silicide or aluminide among them. They were listed beforehand, but the model was then changed after runs on closely related cycles, and a few weren't calculated. In rev-vdW-DF2 it grew the metal in 13 of 15 that did (7 if every adsorbate crowds every other, and 4 in RPBE), though two of those were only a Cu precursor's own decomposition. The count stayed at 13 until more of nitrogen's steps were added, which made it 14, but that came after these results had been seen, so the gain is no test. It grew the metal in just 2 of 12 more that had been set aside as poorer tests. It grew a conducting nitride in 2 of 10 that did, and only from 450 °C. Of 28 that gave an oxide, another nitride or nothing, it wrongly grew the conductor in 11 (4 with that crowding), and nothing in 14. With O₂ or O₃ as the only co-reactant, all 12 processes of Co, Cu, Ni and W really gave oxides, but it gave the metal in 7. It was off by a mean 122 K (23% of the absolute temperature; +89 K with its sign) in 11 lowest reported temperatures of growth, most of all on the nitrides, against 79 K for guessing their median. In 11 temperatures of decomposition, many only bounds and none on Cu or Ni, it was off by 264 K (51%; +264 K), or 135 K (26%; +84 K) with graphite, against 66 K. Those figures count as 650 °C the 2 that didn't grow below that, and the 7 that didn't decompose (1 with graphite)."], "members": [{"member": "Mo((CH3)3CN)2(N(CH3)2)2", "note": "No temperature can be given in RPBE. With shared crowding, 523 K. Any metal from the precursor by itself grows at this compound face's rates, though it would soon cover the face, so such growth may be false. The precursor's carbon has no sink in the model's main runs, so any that stays shuts the face, and limits the growth by assumption. A lack of deposition by the precursor alone, or a window's upper end, is therefore no sign that it's stable. In the other limit, if its carbon can also become graphite with no barrier, which may be too easy, the precursor alone first goes on depositing at 250 °C in rev-vdW-DF2. Only bare C atoms and chains become graphite, so any other fragments can jam the face, and delay that by over 100 K. Near or below the simulated amounts of N*, DFT's layers rebuild the face or react, so their saturation is unsure, and a real face may go on reacting.", "rev-vdW-DF2": 548.0, "r²SCAN+rVV10": 623.0, "optB88-vdW": 573.0}, {"member": "Mo(C6H6)2", "note": "No temperature can be given in rev-vdW-DF2, r²SCAN+rVV10, optB88-vdW and RPBE. The precursor's carbon has no sink in the model's main runs, so any that stays shuts the face, and limits the growth by assumption. A lack of deposition by the precursor alone, or a window's upper end, is therefore no sign that it's stable. In the other limit, if its carbon can also become graphite with no barrier, which may be too easy, the precursor alone first goes on depositing at 300 °C in rev-vdW-DF2. Only bare C atoms and chains become graphite, so any other fragments can jam the face, and delay that by over 100 K."}, {"member": "Mo(CO)6", "note": "No temperature can be given in rev-vdW-DF2, r²SCAN+rVV10 and RPBE. Any metal from the precursor by itself grows at this compound face's rates, though it would soon cover the face, so such growth may be false. The precursor's carbon has no sink in the model's main runs, so any that stays shuts the face, and limits the growth by assumption. A lack of deposition by the precursor alone, or a window's upper end, is therefore no sign that it's stable. In the other limit, if its carbon can also become graphite with no barrier, which may be too easy, the precursor alone still stops up to 650 °C in rev-vdW-DF2. Other residues, or fragments that don't reach bare C, can still shut the face, so that is no sign of stability either.", "optB88-vdW": 873.0}, {"member": "Mo(N(CH3)2)4", "note": "No temperature can be given in RPBE. Any metal from the precursor by itself grows at this compound face's rates, though it would soon cover the face, so such growth may be false. The precursor's carbon has no sink in the model's main runs, so any that stays shuts the face, and limits the growth by assumption. A lack of deposition by the precursor alone, or a window's upper end, is therefore no sign that it's stable. In the other limit, if its carbon can also become graphite with no barrier, which may be too easy, the precursor alone first goes on depositing at 100 °C in rev-vdW-DF2. Only bare C atoms and chains become graphite, so any other fragments can jam the face, and delay that by over 100 K. Near or below the simulated amounts of N*, DFT's layers rebuild the face or react, so their saturation is unsure, and a real face may go on reacting.", "rev-vdW-DF2": 398.0, "r²SCAN+rVV10": 473.0, "optB88-vdW": 448.0}, {"member": "Mo(PF3)6", "note": "None up to 923 K in rev-vdW-DF2, r²SCAN+rVV10, optB88-vdW and RPBE."}, {"member": "MoBr4", "note": "None up to 923 K in r²SCAN+rVV10 and RPBE. Any metal from the precursor by itself grows at this compound face's rates, though it would soon cover the face, so such growth may be false. MoBr3 leaves as fast as its vapour pressure in the model allows at 400 °C in r²SCAN+rVV10. That rate is an upper bound, and the pressure can be several powers of ten off, so any etching, onset or end of growth there is unsure.", "rev-vdW-DF2": 648.0, "optB88-vdW": 698.0}, {"member": "MoCl4", "note": "None up to 923 K in rev-vdW-DF2, r²SCAN+rVV10, optB88-vdW and RPBE."}, {"member": "MoCl5", "note": "None up to 923 K in rev-vdW-DF2, r²SCAN+rVV10, optB88-vdW and RPBE."}, {"member": "MoF5", "note": "None up to 923 K in rev-vdW-DF2, r²SCAN+rVV10, optB88-vdW and RPBE. MoF4 leaves as fast as its vapour pressure in the model allows at 100 °C in rev-vdW-DF2; 150 °C in optB88-vdW. That rate is an upper bound, and the pressure can be several powers of ten off, so any etching, onset or end of growth there is unsure. Near or below the simulated amounts of F*, DFT's layers rebuild the face or react, so their saturation is unsure, and a real face may go on reacting."}, {"member": "MoF6", "note": "None up to 923 K in rev-vdW-DF2, r²SCAN+rVV10, optB88-vdW and RPBE. Near or below the simulated amounts of F*, DFT's layers rebuild the face or react, so their saturation is unsure, and a real face may go on reacting."}, {"member": "MoH2Cp2", "note": "No temperature can be given in rev-vdW-DF2, r²SCAN+rVV10 and RPBE. With shared crowding, 773 K. Any metal from the precursor by itself grows at this compound face's rates, though it would soon cover the face, so such growth may be false. The precursor's carbon has no sink in the model's main runs, so any that stays shuts the face, and limits the growth by assumption. A lack of deposition by the precursor alone, or a window's upper end, is therefore no sign that it's stable. In the other limit, if its carbon can also become graphite with no barrier, which may be too easy, the precursor alone first goes on depositing at 500 °C in rev-vdW-DF2. Only bare C atoms and chains become graphite, so any other fragments can jam the face, and delay that by over 100 K.", "optB88-vdW": 873.0}, {"member": "MoI4", "note": "Any metal from the precursor by itself grows at this compound face's rates, though it would soon cover the face, so such growth may be false. MoI3 leaves as fast as its vapour pressure in the model allows at 425 to 450 °C in r²SCAN+rVV10. That rate is an upper bound, and the pressure can be several powers of ten off, so any etching, onset or end of growth there is unsure. In rev-vdW-DF2 MoI4's dose is over 10,000 times its vapour pressure at 50 to 75 °C, so it would probably just condense there. The model doesn't let it, so any growth there may be false.", "rev-vdW-DF2": 423.0, "r²SCAN+rVV10": 498.0, "optB88-vdW": 448.0, "RPBE": 398.0}, {"member": "MoO2Br2", "note": "None up to 923 K in rev-vdW-DF2, r²SCAN+rVV10, optB88-vdW and RPBE. SiO leaves as fast as its vapour pressure in the model allows at 550 °C in rev-vdW-DF2; 425 °C in RPBE. That rate is an upper bound, and the pressure can be several powers of ten off, so any etching, onset or end of growth there is unsure. Near or below the simulated amounts of O*, DFT's layers rebuild the face or react, so their saturation is unsure, and a real face may go on reacting."}, {"member": "MoO2Cl2", "note": "None up to 923 K in rev-vdW-DF2, r²SCAN+rVV10, optB88-vdW and RPBE. SiO leaves as fast as its vapour pressure in the model allows at 550 °C in rev-vdW-DF2; 425 °C in RPBE. That rate is an upper bound, and the pressure can be several powers of ten off, so any etching, onset or end of growth there is unsure. Near or below the simulated amounts of O*, DFT's layers rebuild the face or react, so their saturation is unsure, and a real face may go on reacting."}, {"member": "MoOCl4", "note": "None up to 923 K in rev-vdW-DF2, r²SCAN+rVV10, optB88-vdW and RPBE. Near or below the simulated amounts of O*, DFT's layers rebuild the face or react, so their saturation is unsure, and a real face may go on reacting."}], "agreement": {"margin": 25.0, "all methods but RPBE": {"on_each_member's_sign": {"agree": 4, "disagree": 0}, "on_each_pair's_order": {"agree": 5, "disagree": 0, "too_close_to_tell": 1}}, "all methods": {"on_each_member's_sign": {"agree": 4, "disagree": 0}, "on_each_pair's_order": {"agree": 5, "disagree": 0, "too_close_to_tell": 1}}, "rev-vdW-DF2 against optB88-vdW": {"on_each_member's_sign": {"agree": 4, "disagree": 0}, "on_each_pair's_order": {"agree": 5, "disagree": 0, "too_close_to_tell": 1}, "mean_difference": -37.5, "mean_absolute_difference_as_percent_of_the_mean_size": 6.9, "mean_absolute_difference_in_changes_between_members_as_percent_of_their_mean_size": 11.4}, "r²SCAN+rVV10 against optB88-vdW": {"on_each_member's_sign": {"agree": 3, "disagree": 0}, "on_each_pair's_order": {"agree": 2, "disagree": 0, "too_close_to_tell": 1}, "mean_difference": 41.7, "mean_absolute_difference_as_percent_of_the_mean_size": 8.5, "mean_absolute_difference_in_changes_between_members_as_percent_of_their_mean_size": 20.0}}}, {"quantity": "the lowest temperature at which one dose of the precursor by itself leaves a C atom a nm² in broken ligands, in K", "methods_and_checks": ["Our own mean-field simulations of thermal ALD on one face of the film, every 25 °C from 50 to 650 °C, with rate constants from plane-wave DFT: rev-vdW-DF2's structures and vibrations, and each functional's single points. Doses are 10 Pa of the precursor for 2 s and 100 Pa of each co-reactant for 10 s. optB88-vdW is close kin to rev-vdW-DF2, and RPBE has no dispersion, which can give a molecule a false barrier to landing. The model has only the film's own surface and buries free carbon only where a quantity says so, so it can miss the decomposition that ends a real window. It assumes that by-products never return, so that an uphill cycle can run, that a dose of Si or B limits itself, and that just one layer of a compound film can react in a cycle, and mixes freely. It also assumes that H and a co-reactant's own species don't crowd the precursor's, though in DFT's layers they do. Many windows rest on that, so a note gives rev-vdW-DF2's value with shared crowding where it differs. Each cycle has its own list of steps, whose choice can change a carbon-bearing precursor's growth hundreds of times, and decide whether there is any. A full layer can jam, since a step's products need their whole size in it, which can give a false lack of growth. Growth can be very sensitive to those sizes: making one residue 7% smaller cut one cycle's a hundredfold, and giving fragments that differ only in H their own sizes, in place of one, moved some onsets by over 200 K, in several functionals alike. Growth counts as the film's where it's near its composition, the precursor doesn't go on depositing with its residues, and no one foreign solid stays favoured, with over one atom a nm² of its foreign elements on the face, through all the doses (in unlimited growth, the precursor's) of the last cycle, or of most of the last ones where they swing. One usually is after some dose, so a real film may be impure. Growth doesn't count as self-limited where a longer dose of the precursor, or of a co-reactant with Al or Zn, was found to raise the deposit steeply, to several layers. All four functionals put every checked deposition from a halide, a carbonyl or RuO4 too far uphill, by about half of its enthalpy's mean size, so a lack of growth, or etching, may be false even where they agree. This model missed our pass mark against published processes (70% of each outcome right, and temperatures within 50 K, better than guessing their median and 75% in order). So did an earlier version, whose cases guided its changes. It ran at its own doses, on flat faces, and is fitted to no case, but wasn't built blind to any. Growth counted, self-limited or not, at any temperature that the paper tried, unless one foreign solid stayed favoured. The figures are rev-vdW-DF2's. Its new cases are too few for a pass. Of 6 processes that grew the metal, it grew it in 3, but all of those are just old cases with one more dose. In 6 that grew an oxide or a nitride, it grew no metal, but nothing else either. For 7 precursors, its temperatures of decomposition were a mean 219 K from the published ones (42% of the absolute temperature; +162 K with its sign), or 120 K (23%; +40 K) if their carbon can become graphite, against 85 K for guessing their median. Many of the published ones are only upper bounds, and one is disputed. On the old cases, which are no test of the changes, it grew the metal in 19 of the 24 that did (RPBE in 4, and rev-vdW-DF2 in 2 if every adsorbate crowds every other), and wrongly in 3 of the 11 that didn't. It was off by 78 K (16%; +58 K) in 18 lowest reported temperatures of growth, against 47 K for guessing, and by 267 K (50%; +255 K) in 8 of decomposition, or 126 K (24%; +37 K) with graphite, against 86 K. Temperatures outside 50 to 650 °C count as those ends, and without graphite 9 of the 15 precursors didn't decompose below 650 °C. Most of the processes that grew the metal burn the ligands of Ru, Rh or Ir, and none confirms the model's growth from a chloride, or of a silicide or an aluminide. The model also missed our pass mark on published processes for Co, Cu, Ni, Pt, W and four nitrides, with no silicide or aluminide among them. They were listed beforehand, but the model was then changed after runs on closely related cycles, and a few weren't calculated. In rev-vdW-DF2 it grew the metal in 13 of 15 that did (7 if every adsorbate crowds every other, and 4 in RPBE), though two of those were only a Cu precursor's own decomposition. The count stayed at 13 until more of nitrogen's steps were added, which made it 14, but that came after these results had been seen, so the gain is no test. It grew the metal in just 2 of 12 more that had been set aside as poorer tests. It grew a conducting nitride in 2 of 10 that did, and only from 450 °C. Of 28 that gave an oxide, another nitride or nothing, it wrongly grew the conductor in 11 (4 with that crowding), and nothing in 14. With O₂ or O₃ as the only co-reactant, all 12 processes of Co, Cu, Ni and W really gave oxides, but it gave the metal in 7. It was off by a mean 122 K (23% of the absolute temperature; +89 K with its sign) in 11 lowest reported temperatures of growth, most of all on the nitrides, against 79 K for guessing their median. In 11 temperatures of decomposition, many only bounds and none on Cu or Ni, it was off by 264 K (51%; +264 K), or 135 K (26%; +84 K) with graphite, against 66 K. Those figures count as 650 °C the 2 that didn't grow below that, and the 7 that didn't decompose (1 with graphite)."], "members": [{"member": "Mo((CH3)3CN)2(N(CH3)2)2", "note": "None up to 923 K in RPBE. Perhaps lower in rev-vdW-DF2. Any metal from the precursor by itself grows at this compound face's rates, though it would soon cover the face, so such growth may be false. The precursor's carbon has no sink in the model's main runs, so any that stays shuts the face, and limits the growth by assumption. A lack of deposition by the precursor alone, or a window's upper end, is therefore no sign that it's stable. In the other limit, if its carbon can also become graphite with no barrier, which may be too easy, the precursor alone first goes on depositing at 250 °C in rev-vdW-DF2. Only bare C atoms and chains become graphite, so any other fragments can jam the face, and delay that by over 100 K. Near or below the simulated amounts of N*, DFT's layers rebuild the face or react, so their saturation is unsure, and a real face may go on reacting.", "rev-vdW-DF2": 323.0, "r²SCAN+rVV10": 348.0, "optB88-vdW": 348.0}, {"member": "Mo(C6H6)2", "note": "None up to 923 K in RPBE. Perhaps lower in rev-vdW-DF2, r²SCAN+rVV10 and optB88-vdW. The precursor's carbon has no sink in the model's main runs, so any that stays shuts the face, and limits the growth by assumption. A lack of deposition by the precursor alone, or a window's upper end, is therefore no sign that it's stable. In the other limit, if its carbon can also become graphite with no barrier, which may be too easy, the precursor alone first goes on depositing at 300 °C in rev-vdW-DF2. Only bare C atoms and chains become graphite, so any other fragments can jam the face, and delay that by over 100 K.", "rev-vdW-DF2": 323.0, "r²SCAN+rVV10": 323.0, "optB88-vdW": 323.0}, {"member": "Mo(CO)6", "note": "None up to 923 K in rev-vdW-DF2, r²SCAN+rVV10, optB88-vdW and RPBE. Any metal from the precursor by itself grows at this compound face's rates, though it would soon cover the face, so such growth may be false. The precursor's carbon has no sink in the model's main runs, so any that stays shuts the face, and limits the growth by assumption. A lack of deposition by the precursor alone, or a window's upper end, is therefore no sign that it's stable. In the other limit, if its carbon can also become graphite with no barrier, which may be too easy, the precursor alone still stops up to 650 °C in rev-vdW-DF2. Other residues, or fragments that don't reach bare C, can still shut the face, so that is no sign of stability either."}, {"member": "Mo(N(CH3)2)4", "note": "None up to 923 K in RPBE. Perhaps lower in rev-vdW-DF2, r²SCAN+rVV10 and optB88-vdW. Any metal from the precursor by itself grows at this compound face's rates, though it would soon cover the face, so such growth may be false. The precursor's carbon has no sink in the model's main runs, so any that stays shuts the face, and limits the growth by assumption. A lack of deposition by the precursor alone, or a window's upper end, is therefore no sign that it's stable. In the other limit, if its carbon can also become graphite with no barrier, which may be too easy, the precursor alone first goes on depositing at 100 °C in rev-vdW-DF2. Only bare C atoms and chains become graphite, so any other fragments can jam the face, and delay that by over 100 K. Near or below the simulated amounts of N*, DFT's layers rebuild the face or react, so their saturation is unsure, and a real face may go on reacting.", "rev-vdW-DF2": 323.0, "r²SCAN+rVV10": 323.0, "optB88-vdW": 323.0}, {"member": "MoH2Cp2", "note": "Perhaps lower in rev-vdW-DF2, r²SCAN+rVV10 and optB88-vdW. Any metal from the precursor by itself grows at this compound face's rates, though it would soon cover the face, so such growth may be false. The precursor's carbon has no sink in the model's main runs, so any that stays shuts the face, and limits the growth by assumption. A lack of deposition by the precursor alone, or a window's upper end, is therefore no sign that it's stable. In the other limit, if its carbon can also become graphite with no barrier, which may be too easy, the precursor alone first goes on depositing at 500 °C in rev-vdW-DF2. Only bare C atoms and chains become graphite, so any other fragments can jam the face, and delay that by over 100 K.", "rev-vdW-DF2": 323.0, "r²SCAN+rVV10": 323.0, "optB88-vdW": 323.0, "RPBE": 923.0}], "agreement": {"margin": 25.0, "all methods but RPBE": {"on_each_member's_sign": {"agree": 4, "disagree": 0}, "on_each_pair's_order": {"agree": 0, "disagree": 0, "too_close_to_tell": 6}}, "all methods": {"on_each_member's_sign": {"agree": 4, "disagree": 0}, "on_each_pair's_order": {"agree": 0, "disagree": 0, "too_close_to_tell": 6}}, "r²SCAN+rVV10 against rev-vdW-DF2": {"on_each_member's_sign": {"agree": 4, "disagree": 0}, "on_each_pair's_order": {"agree": 0, "disagree": 0, "too_close_to_tell": 6}, "mean_difference": 6.25, "mean_absolute_difference_as_percent_of_the_mean_size": 1.9, "mean_absolute_difference_in_changes_between_members_as_percent_of_their_mean_size": null}, "optB88-vdW against rev-vdW-DF2": {"on_each_member's_sign": {"agree": 4, "disagree": 0}, "on_each_pair's_order": {"agree": 0, "disagree": 0, "too_close_to_tell": 6}, "mean_difference": 6.25, "mean_absolute_difference_as_percent_of_the_mean_size": 1.9, "mean_absolute_difference_in_changes_between_members_as_percent_of_their_mean_size": null}}}, {"quantity": "the lowest temperature at which the precursor by itself goes on depositing if its carbon can also become graphite with no barrier, in K", "methods_and_checks": ["Our own mean-field simulations of thermal ALD on one face of the film, every 25 °C from 50 to 650 °C, with rate constants from plane-wave DFT: rev-vdW-DF2's structures and vibrations, and each functional's single points. Doses are 10 Pa of the precursor for 2 s and 100 Pa of each co-reactant for 10 s. optB88-vdW is close kin to rev-vdW-DF2, and RPBE has no dispersion, which can give a molecule a false barrier to landing. The model has only the film's own surface and buries free carbon only where a quantity says so, so it can miss the decomposition that ends a real window. It assumes that by-products never return, so that an uphill cycle can run, that a dose of Si or B limits itself, and that just one layer of a compound film can react in a cycle, and mixes freely. It also assumes that H and a co-reactant's own species don't crowd the precursor's, though in DFT's layers they do. Many windows rest on that, so a note gives rev-vdW-DF2's value with shared crowding where it differs. Each cycle has its own list of steps, whose choice can change a carbon-bearing precursor's growth hundreds of times, and decide whether there is any. A full layer can jam, since a step's products need their whole size in it, which can give a false lack of growth. Growth can be very sensitive to those sizes: making one residue 7% smaller cut one cycle's a hundredfold, and giving fragments that differ only in H their own sizes, in place of one, moved some onsets by over 200 K, in several functionals alike. Growth counts as the film's where it's near its composition, the precursor doesn't go on depositing with its residues, and no one foreign solid stays favoured, with over one atom a nm² of its foreign elements on the face, through all the doses (in unlimited growth, the precursor's) of the last cycle, or of most of the last ones where they swing. One usually is after some dose, so a real film may be impure. Growth doesn't count as self-limited where a longer dose of the precursor, or of a co-reactant with Al or Zn, was found to raise the deposit steeply, to several layers. All four functionals put every checked deposition from a halide, a carbonyl or RuO4 too far uphill, by about half of its enthalpy's mean size, so a lack of growth, or etching, may be false even where they agree. This model missed our pass mark against published processes (70% of each outcome right, and temperatures within 50 K, better than guessing their median and 75% in order). So did an earlier version, whose cases guided its changes. It ran at its own doses, on flat faces, and is fitted to no case, but wasn't built blind to any. Growth counted, self-limited or not, at any temperature that the paper tried, unless one foreign solid stayed favoured. The figures are rev-vdW-DF2's. Its new cases are too few for a pass. Of 6 processes that grew the metal, it grew it in 3, but all of those are just old cases with one more dose. In 6 that grew an oxide or a nitride, it grew no metal, but nothing else either. For 7 precursors, its temperatures of decomposition were a mean 219 K from the published ones (42% of the absolute temperature; +162 K with its sign), or 120 K (23%; +40 K) if their carbon can become graphite, against 85 K for guessing their median. Many of the published ones are only upper bounds, and one is disputed. On the old cases, which are no test of the changes, it grew the metal in 19 of the 24 that did (RPBE in 4, and rev-vdW-DF2 in 2 if every adsorbate crowds every other), and wrongly in 3 of the 11 that didn't. It was off by 78 K (16%; +58 K) in 18 lowest reported temperatures of growth, against 47 K for guessing, and by 267 K (50%; +255 K) in 8 of decomposition, or 126 K (24%; +37 K) with graphite, against 86 K. Temperatures outside 50 to 650 °C count as those ends, and without graphite 9 of the 15 precursors didn't decompose below 650 °C. Most of the processes that grew the metal burn the ligands of Ru, Rh or Ir, and none confirms the model's growth from a chloride, or of a silicide or an aluminide. The model also missed our pass mark on published processes for Co, Cu, Ni, Pt, W and four nitrides, with no silicide or aluminide among them. They were listed beforehand, but the model was then changed after runs on closely related cycles, and a few weren't calculated. In rev-vdW-DF2 it grew the metal in 13 of 15 that did (7 if every adsorbate crowds every other, and 4 in RPBE), though two of those were only a Cu precursor's own decomposition. The count stayed at 13 until more of nitrogen's steps were added, which made it 14, but that came after these results had been seen, so the gain is no test. It grew the metal in just 2 of 12 more that had been set aside as poorer tests. It grew a conducting nitride in 2 of 10 that did, and only from 450 °C. Of 28 that gave an oxide, another nitride or nothing, it wrongly grew the conductor in 11 (4 with that crowding), and nothing in 14. With O₂ or O₃ as the only co-reactant, all 12 processes of Co, Cu, Ni and W really gave oxides, but it gave the metal in 7. It was off by a mean 122 K (23% of the absolute temperature; +89 K with its sign) in 11 lowest reported temperatures of growth, most of all on the nitrides, against 79 K for guessing their median. In 11 temperatures of decomposition, many only bounds and none on Cu or Ni, it was off by 264 K (51%; +264 K), or 135 K (26%; +84 K) with graphite, against 66 K. Those figures count as 650 °C the 2 that didn't grow below that, and the 7 that didn't decompose (1 with graphite)."], "members": [{"member": "Mo((CH3)3CN)2(N(CH3)2)2", "note": "No temperature can be given in RPBE. Any metal from the precursor by itself grows at this compound face's rates, though it would soon cover the face, so such growth may be false. The precursor's carbon has no sink in the model's main runs, so any that stays shuts the face, and limits the growth by assumption. A lack of deposition by the precursor alone, or a window's upper end, is therefore no sign that it's stable. In the other limit, if its carbon can also become graphite with no barrier, which may be too easy, the precursor alone first goes on depositing at 250 °C in rev-vdW-DF2. Only bare C atoms and chains become graphite, so any other fragments can jam the face, and delay that by over 100 K. Near or below the simulated amounts of N*, DFT's layers rebuild the face or react, so their saturation is unsure, and a real face may go on reacting.", "rev-vdW-DF2": 523.0, "r²SCAN+rVV10": 623.0, "optB88-vdW": 573.0}, {"member": "Mo(C6H6)2", "note": "No temperature can be given in RPBE. The precursor's carbon has no sink in the model's main runs, so any that stays shuts the face, and limits the growth by assumption. A lack of deposition by the precursor alone, or a window's upper end, is therefore no sign that it's stable. In the other limit, if its carbon can also become graphite with no barrier, which may be too easy, the precursor alone first goes on depositing at 300 °C in rev-vdW-DF2. Only bare C atoms and chains become graphite, so any other fragments can jam the face, and delay that by over 100 K.", "rev-vdW-DF2": 573.0, "r²SCAN+rVV10": 598.0, "optB88-vdW": 598.0}, {"member": "Mo(CO)6", "note": "No temperature can be given in rev-vdW-DF2, r²SCAN+rVV10 and RPBE. Any metal from the precursor by itself grows at this compound face's rates, though it would soon cover the face, so such growth may be false. The precursor's carbon has no sink in the model's main runs, so any that stays shuts the face, and limits the growth by assumption. A lack of deposition by the precursor alone, or a window's upper end, is therefore no sign that it's stable. In the other limit, if its carbon can also become graphite with no barrier, which may be too easy, the precursor alone still stops up to 650 °C in rev-vdW-DF2. Other residues, or fragments that don't reach bare C, can still shut the face, so that is no sign of stability either.", "optB88-vdW": 873.0}, {"member": "Mo(N(CH3)2)4", "note": "No temperature can be given in RPBE. With shared crowding, 423 K. Any metal from the precursor by itself grows at this compound face's rates, though it would soon cover the face, so such growth may be false. The precursor's carbon has no sink in the model's main runs, so any that stays shuts the face, and limits the growth by assumption. A lack of deposition by the precursor alone, or a window's upper end, is therefore no sign that it's stable. In the other limit, if its carbon can also become graphite with no barrier, which may be too easy, the precursor alone first goes on depositing at 100 °C in rev-vdW-DF2. Only bare C atoms and chains become graphite, so any other fragments can jam the face, and delay that by over 100 K. Near or below the simulated amounts of N*, DFT's layers rebuild the face or react, so their saturation is unsure, and a real face may go on reacting.", "rev-vdW-DF2": 373.0, "r²SCAN+rVV10": 448.0, "optB88-vdW": 373.0}, {"member": "MoH2Cp2", "note": "Any metal from the precursor by itself grows at this compound face's rates, though it would soon cover the face, so such growth may be false. The precursor's carbon has no sink in the model's main runs, so any that stays shuts the face, and limits the growth by assumption. A lack of deposition by the precursor alone, or a window's upper end, is therefore no sign that it's stable. In the other limit, if its carbon can also become graphite with no barrier, which may be too easy, the precursor alone first goes on depositing at 500 °C in rev-vdW-DF2. Only bare C atoms and chains become graphite, so any other fragments can jam the face, and delay that by over 100 K.", "rev-vdW-DF2": 773.0, "r²SCAN+rVV10": 848.0, "optB88-vdW": 748.0, "RPBE": 923.0}], "agreement": {"margin": 25.0, "all methods but RPBE": {"on_each_member's_sign": {"agree": 4, "disagree": 0}, "on_each_pair's_order": {"agree": 5, "disagree": 0, "too_close_to_tell": 1}}, "all methods": {"on_each_member's_sign": {"agree": 4, "disagree": 0}, "on_each_pair's_order": {"agree": 5, "disagree": 0, "too_close_to_tell": 1}}, "rev-vdW-DF2 against optB88-vdW": {"on_each_member's_sign": {"agree": 4, "disagree": 0}, "on_each_pair's_order": {"agree": 5, "disagree": 0, "too_close_to_tell": 1}, "mean_difference": -12.5, "mean_absolute_difference_as_percent_of_the_mean_size": 4.4, "mean_absolute_difference_in_changes_between_members_as_percent_of_their_mean_size": 21.7}, "r²SCAN+rVV10 against optB88-vdW": {"on_each_member's_sign": {"agree": 4, "disagree": 0}, "on_each_pair's_order": {"agree": 5, "disagree": 0, "too_close_to_tell": 1}, "mean_difference": 56.2, "mean_absolute_difference_as_percent_of_the_mean_size": 9.8, "mean_absolute_difference_in_changes_between_members_as_percent_of_their_mean_size": 28.3}}}, {"quantity": "the width of the film's window of self-limited growth up to 400 °C, in K (25 for each temperature in it)", "methods_and_checks": ["Our own mean-field simulations of thermal ALD on one face of the film, every 25 °C from 50 to 650 °C, with rate constants from plane-wave DFT: rev-vdW-DF2's structures and vibrations, and each functional's single points. Doses are 10 Pa of the precursor for 2 s and 100 Pa of each co-reactant for 10 s. optB88-vdW is close kin to rev-vdW-DF2, and RPBE has no dispersion, which can give a molecule a false barrier to landing. The model has only the film's own surface and buries free carbon only where a quantity says so, so it can miss the decomposition that ends a real window. It assumes that by-products never return, so that an uphill cycle can run, that a dose of Si or B limits itself, and that just one layer of a compound film can react in a cycle, and mixes freely. It also assumes that H and a co-reactant's own species don't crowd the precursor's, though in DFT's layers they do. Many windows rest on that, so a note gives rev-vdW-DF2's value with shared crowding where it differs. Each cycle has its own list of steps, whose choice can change a carbon-bearing precursor's growth hundreds of times, and decide whether there is any. A full layer can jam, since a step's products need their whole size in it, which can give a false lack of growth. Growth can be very sensitive to those sizes: making one residue 7% smaller cut one cycle's a hundredfold, and giving fragments that differ only in H their own sizes, in place of one, moved some onsets by over 200 K, in several functionals alike. Growth counts as the film's where it's near its composition, the precursor doesn't go on depositing with its residues, and no one foreign solid stays favoured, with over one atom a nm² of its foreign elements on the face, through all the doses (in unlimited growth, the precursor's) of the last cycle, or of most of the last ones where they swing. One usually is after some dose, so a real film may be impure. Growth doesn't count as self-limited where a longer dose of the precursor, or of a co-reactant with Al or Zn, was found to raise the deposit steeply, to several layers. All four functionals put every checked deposition from a halide, a carbonyl or RuO4 too far uphill, by about half of its enthalpy's mean size, so a lack of growth, or etching, may be false even where they agree. This model missed our pass mark against published processes (70% of each outcome right, and temperatures within 50 K, better than guessing their median and 75% in order). So did an earlier version, whose cases guided its changes. It ran at its own doses, on flat faces, and is fitted to no case, but wasn't built blind to any. Growth counted, self-limited or not, at any temperature that the paper tried, unless one foreign solid stayed favoured. The figures are rev-vdW-DF2's. Its new cases are too few for a pass. Of 6 processes that grew the metal, it grew it in 3, but all of those are just old cases with one more dose. In 6 that grew an oxide or a nitride, it grew no metal, but nothing else either. For 7 precursors, its temperatures of decomposition were a mean 219 K from the published ones (42% of the absolute temperature; +162 K with its sign), or 120 K (23%; +40 K) if their carbon can become graphite, against 85 K for guessing their median. Many of the published ones are only upper bounds, and one is disputed. On the old cases, which are no test of the changes, it grew the metal in 19 of the 24 that did (RPBE in 4, and rev-vdW-DF2 in 2 if every adsorbate crowds every other), and wrongly in 3 of the 11 that didn't. It was off by 78 K (16%; +58 K) in 18 lowest reported temperatures of growth, against 47 K for guessing, and by 267 K (50%; +255 K) in 8 of decomposition, or 126 K (24%; +37 K) with graphite, against 86 K. Temperatures outside 50 to 650 °C count as those ends, and without graphite 9 of the 15 precursors didn't decompose below 650 °C. Most of the processes that grew the metal burn the ligands of Ru, Rh or Ir, and none confirms the model's growth from a chloride, or of a silicide or an aluminide. The model also missed our pass mark on published processes for Co, Cu, Ni, Pt, W and four nitrides, with no silicide or aluminide among them. They were listed beforehand, but the model was then changed after runs on closely related cycles, and a few weren't calculated. In rev-vdW-DF2 it grew the metal in 13 of 15 that did (7 if every adsorbate crowds every other, and 4 in RPBE), though two of those were only a Cu precursor's own decomposition. The count stayed at 13 until more of nitrogen's steps were added, which made it 14, but that came after these results had been seen, so the gain is no test. It grew the metal in just 2 of 12 more that had been set aside as poorer tests. It grew a conducting nitride in 2 of 10 that did, and only from 450 °C. Of 28 that gave an oxide, another nitride or nothing, it wrongly grew the conductor in 11 (4 with that crowding), and nothing in 14. With O₂ or O₃ as the only co-reactant, all 12 processes of Co, Cu, Ni and W really gave oxides, but it gave the metal in 7. It was off by a mean 122 K (23% of the absolute temperature; +89 K with its sign) in 11 lowest reported temperatures of growth, most of all on the nitrides, against 79 K for guessing their median. In 11 temperatures of decomposition, many only bounds and none on Cu or Ni, it was off by 264 K (51%; +264 K), or 135 K (26%; +84 K) with graphite, against 66 K. Those figures count as 650 °C the 2 that didn't grow below that, and the 7 that didn't decompose (1 with graphite)."], "members": [{"member": "Mo((CH3)3CN)2(N(CH3)2)2", "note": "Any metal from the precursor by itself grows at this compound face's rates, though it would soon cover the face, so such growth may be false. The precursor's carbon has no sink in the model's main runs, so any that stays shuts the face, and limits the growth by assumption. A lack of deposition by the precursor alone, or a window's upper end, is therefore no sign that it's stable. In the other limit, if its carbon can also become graphite with no barrier, which may be too easy, the precursor alone first goes on depositing at 250 °C in rev-vdW-DF2. Only bare C atoms and chains become graphite, so any other fragments can jam the face, and delay that by over 100 K. Near or below the simulated amounts of N*, DFT's layers rebuild the face or react, so their saturation is unsure, and a real face may go on reacting.", "rev-vdW-DF2": 0.0, "r²SCAN+rVV10": 0.0, "optB88-vdW": 0.0, "RPBE": 0.0}, {"member": "Mo(C6H6)2", "note": "The precursor's carbon has no sink in the model's main runs, so any that stays shuts the face, and limits the growth by assumption. A lack of deposition by the precursor alone, or a window's upper end, is therefore no sign that it's stable. In the other limit, if its carbon can also become graphite with no barrier, which may be too easy, the precursor alone first goes on depositing at 300 °C in rev-vdW-DF2. Only bare C atoms and chains become graphite, so any other fragments can jam the face, and delay that by over 100 K. ", "rev-vdW-DF2": 0.0, "r²SCAN+rVV10": 0.0, "optB88-vdW": 0.0, "RPBE": 0.0}, {"member": "Mo(CO)6", "note": "Any metal from the precursor by itself grows at this compound face's rates, though it would soon cover the face, so such growth may be false. The precursor's carbon has no sink in the model's main runs, so any that stays shuts the face, and limits the growth by assumption. A lack of deposition by the precursor alone, or a window's upper end, is therefore no sign that it's stable. In the other limit, if its carbon can also become graphite with no barrier, which may be too easy, the precursor alone still stops up to 650 °C in rev-vdW-DF2. Other residues, or fragments that don't reach bare C, can still shut the face, so that is no sign of stability either.", "rev-vdW-DF2": 0.0, "r²SCAN+rVV10": 0.0, "optB88-vdW": 0.0, "RPBE": 0.0}, {"member": "Mo(N(CH3)2)4", "note": "Any metal from the precursor by itself grows at this compound face's rates, though it would soon cover the face, so such growth may be false. The precursor's carbon has no sink in the model's main runs, so any that stays shuts the face, and limits the growth by assumption. A lack of deposition by the precursor alone, or a window's upper end, is therefore no sign that it's stable. In the other limit, if its carbon can also become graphite with no barrier, which may be too easy, the precursor alone first goes on depositing at 100 °C in rev-vdW-DF2. Only bare C atoms and chains become graphite, so any other fragments can jam the face, and delay that by over 100 K. Growth counts as self-limited at 300 and 450 to 650 °C in r²SCAN+rVV10; 275 to 450 °C in optB88-vdW, though it's unlimited at a lower temperature. Only thresholds tell the two apart, so it may still rise in step with the dose. Growth counts as self-limited at 225 and 375 to 450 °C in rev-vdW-DF2, but may not be saturated, since at up to 100 K less the deposit rises steeply with a longer dose. Near or below the simulated amounts of N*, DFT's layers rebuild the face or react, so their saturation is unsure, and a real face may go on reacting.", "rev-vdW-DF2": 0.0, "r²SCAN+rVV10": 0.0, "optB88-vdW": 0.0, "RPBE": 0.0}, {"member": "Mo(PF3)6", "rev-vdW-DF2": 0.0, "r²SCAN+rVV10": 0.0, "optB88-vdW": 0.0, "RPBE": 0.0}, {"member": "MoBr4", "note": "Any metal from the precursor by itself grows at this compound face's rates, though it would soon cover the face, so such growth may be false. MoBr3 leaves as fast as its vapour pressure in the model allows at 400 °C in r²SCAN+rVV10. That rate is an upper bound, and the pressure can be several powers of ten off, so any etching, onset or end of growth there is unsure. In rev-vdW-DF2 at 225 to 400 °C a dose converts or removes nearly all of the main solid in the one layer within reach, so with a deeper reach it might go on.", "rev-vdW-DF2": 0.0, "r²SCAN+rVV10": 0.0, "optB88-vdW": 0.0, "RPBE": 0.0}, {"member": "MoCl4", "note": "In rev-vdW-DF2 at 175 to 400 °C a dose converts or removes nearly all of the main solid in the one layer within reach, so with a deeper reach it might go on.", "rev-vdW-DF2": 0.0, "r²SCAN+rVV10": 0.0, "optB88-vdW": 0.0, "RPBE": 0.0}, {"member": "MoCl5", "note": "MoCl4 leaves as fast as its vapour pressure in the model allows at 75 °C in optB88-vdW. That rate is an upper bound, and the pressure can be several powers of ten off, so any etching, onset or end of growth there is unsure. In rev-vdW-DF2 at 50 to 400 °C a dose converts or removes nearly all of the main solid in the one layer within reach, so with a deeper reach it might go on.", "rev-vdW-DF2": 0.0, "r²SCAN+rVV10": 0.0, "optB88-vdW": 0.0, "RPBE": 0.0}, {"member": "MoF5", "note": "MoF4 leaves as fast as its vapour pressure in the model allows at 100 °C in rev-vdW-DF2; 200 to 250 °C in r²SCAN+rVV10; 150 to 200 °C in optB88-vdW. That rate is an upper bound, and the pressure can be several powers of ten off, so any etching, onset or end of growth there is unsure. In rev-vdW-DF2 at 175 to 400 °C a dose converts or removes nearly all of the main solid in the one layer within reach, so with a deeper reach it might go on. Near or below the simulated amounts of F*, DFT's layers rebuild the face or react, so their saturation is unsure, and a real face may go on reacting.", "rev-vdW-DF2": 0.0, "r²SCAN+rVV10": 0.0, "optB88-vdW": 0.0, "RPBE": 0.0}, {"member": "MoF6", "note": "MoF4 leaves as fast as its vapour pressure in the model allows at 225 °C in r²SCAN+rVV10. That rate is an upper bound, and the pressure can be several powers of ten off, so any etching, onset or end of growth there is unsure. In rev-vdW-DF2 at 175 to 400 °C a dose converts or removes nearly all of the main solid in the one layer within reach, so with a deeper reach it might go on. Near or below the simulated amounts of F*, DFT's layers rebuild the face or react, so their saturation is unsure, and a real face may go on reacting.", "rev-vdW-DF2": 0.0, "r²SCAN+rVV10": 0.0, "optB88-vdW": 0.0, "RPBE": 0.0}, {"member": "MoH2Cp2", "note": "Any metal from the precursor by itself grows at this compound face's rates, though it would soon cover the face, so such growth may be false. The precursor's carbon has no sink in the model's main runs, so any that stays shuts the face, and limits the growth by assumption. A lack of deposition by the precursor alone, or a window's upper end, is therefore no sign that it's stable. In the other limit, if its carbon can also become graphite with no barrier, which may be too easy, the precursor alone first goes on depositing at 500 °C in rev-vdW-DF2. Only bare C atoms and chains become graphite, so any other fragments can jam the face, and delay that by over 100 K.", "rev-vdW-DF2": 0.0, "r²SCAN+rVV10": 0.0, "optB88-vdW": 0.0, "RPBE": 0.0}, {"member": "MoI4", "note": "Any metal from the precursor by itself grows at this compound face's rates, though it would soon cover the face, so such growth may be false. MoI3 leaves as fast as its vapour pressure in the model allows at 425 to 450 °C in r²SCAN+rVV10. That rate is an upper bound, and the pressure can be several powers of ten off, so any etching, onset or end of growth there is unsure. In rev-vdW-DF2 MoI4's dose is over 10,000 times its vapour pressure at 50 to 75 °C, so it would probably just condense there. The model doesn't let it, so any growth there may be false. In rev-vdW-DF2 at 150 to 275 °C a dose converts or removes nearly all of the main solid in the one layer within reach, so with a deeper reach it might go on.", "rev-vdW-DF2": 0.0, "r²SCAN+rVV10": 0.0, "optB88-vdW": 0.0, "RPBE": 0.0}, {"member": "MoO2Br2", "note": "SiO leaves as fast as its vapour pressure in the model allows at 550 to 650 °C in rev-vdW-DF2; 550 to 650 °C in optB88-vdW; 425 to 550 °C in RPBE. That rate is an upper bound, and the pressure can be several powers of ten off, so any etching, onset or end of growth there is unsure. At 125 °C in r²SCAN+rVV10; 150 °C in optB88-vdW the cycles don't settle, but swing, and their mean is given. Such swings need the model's uniform layer, and may not be real. Near or below the simulated amounts of O*, DFT's layers rebuild the face or react, so their saturation is unsure, and a real face may go on reacting.", "rev-vdW-DF2": 0.0, "r²SCAN+rVV10": 0.0, "optB88-vdW": 0.0, "RPBE": 0.0}, {"member": "MoO2Cl2", "note": "SiO leaves as fast as its vapour pressure in the model allows at 550 to 650 °C in rev-vdW-DF2; 550 to 650 °C in optB88-vdW; 425 to 550 °C in RPBE. That rate is an upper bound, and the pressure can be several powers of ten off, so any etching, onset or end of growth there is unsure. At 150 °C in optB88-vdW the cycles don't settle, but swing, and their mean is given. Such swings need the model's uniform layer, and may not be real. In rev-vdW-DF2 at 400 °C a dose converts or removes nearly all of the main solid in the one layer within reach, so with a deeper reach it might go on. Near or below the simulated amounts of O*, DFT's layers rebuild the face or react, so their saturation is unsure, and a real face may go on reacting.", "rev-vdW-DF2": 0.0, "r²SCAN+rVV10": 0.0, "optB88-vdW": 0.0, "RPBE": 0.0}, {"member": "MoOCl4", "note": "MoCl4 or MoOCl3 or SiO leaves as fast as its vapour pressure in the model allows at 550 to 650 °C in rev-vdW-DF2; 50 and 550 to 650 °C in optB88-vdW; 425 to 500 °C in RPBE. That rate is an upper bound, and the pressure can be several powers of ten off, so any etching, onset or end of growth there is unsure. At 150 to 175 °C in RPBE the cycles don't settle, but swing, and their mean is given. Such swings need the model's uniform layer, and may not be real. Up to 400 °C the film is etched as MoOCl3 in only some functionals (125 to 400 °C in RPBE), so that may be their error. In rev-vdW-DF2 at 50 to 400 °C a dose converts or removes nearly all of the main solid in the one layer within reach, so with a deeper reach it might go on. Near or below the simulated amounts of O*, DFT's layers rebuild the face or react, so their saturation is unsure, and a real face may go on reacting.", "rev-vdW-DF2": 0.0, "r²SCAN+rVV10": 0.0, "optB88-vdW": 0.0, "RPBE": 0.0}], "agreement": {"margin": 25.0, "all methods but RPBE": {"on_each_member's_sign": {"agree": 0, "disagree": 0, "too_close_to_tell": 15}, "on_each_pair's_order": {"agree": 0, "disagree": 0, "too_close_to_tell": 105}}, "all methods": {"on_each_member's_sign": {"agree": 0, "disagree": 0, "too_close_to_tell": 15}, "on_each_pair's_order": {"agree": 0, "disagree": 0, "too_close_to_tell": 105}}, "r²SCAN+rVV10 against rev-vdW-DF2": {"on_each_member's_sign": {"agree": 0, "disagree": 0, "too_close_to_tell": 15}, "on_each_pair's_order": {"agree": 0, "disagree": 0, "too_close_to_tell": 105}, "mean_difference": 0.0, "mean_absolute_difference_as_percent_of_the_mean_size": null, "mean_absolute_difference_in_changes_between_members_as_percent_of_their_mean_size": null}, "optB88-vdW against rev-vdW-DF2": {"on_each_member's_sign": {"agree": 0, "disagree": 0, "too_close_to_tell": 15}, "on_each_pair's_order": {"agree": 0, "disagree": 0, "too_close_to_tell": 105}, "mean_difference": 0.0, "mean_absolute_difference_as_percent_of_the_mean_size": null, "mean_absolute_difference_in_changes_between_members_as_percent_of_their_mean_size": null}, "RPBE against rev-vdW-DF2": {"on_each_member's_sign": {"agree": 0, "disagree": 0, "too_close_to_tell": 15}, "on_each_pair's_order": {"agree": 0, "disagree": 0, "too_close_to_tell": 105}, "mean_difference": 0.0, "mean_absolute_difference_as_percent_of_the_mean_size": null, "mean_absolute_difference_in_changes_between_members_as_percent_of_their_mean_size": null}}}]}